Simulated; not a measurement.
{"formula": "SrAg2F8", "space_group": "I-4", "property": "Bader charges", "method": {"name": "r²SCAN, with Bader's analysis of the density", "program": "our DFT code", "known_error": "In our tests on over 100 crystals, our DFT code's and VASP's mean charges of an element differed by 0.01 e in the median, and by about 0.3 e at most, in perchlorates, where our DFT code's match a calculation with all the electrons."}, "notes": ["A Bader charge is not an oxidation state: in a salt it's usually smaller, and in an alloy it also counts how the atoms share the space.", "Our own script averages the atoms' charges, and gives any maximum of the density on a bond between two like atoms of a non-metal or metalloid to those atoms.", "The remaining notes are on the crystal's structure and ground state.", "In our tests on oxides and fluorides of Cu or Ag that is beyond divalent, the gap in r²SCAN was typically 45 to 65% narrower than HSE06's, which may itself be too wide."], "structure": {"cell": {"a": 9.477, "c": 7.019}, "sites": [["Ag", "8g", 0.1615, 0.2213, 0.618], ["Sr", "2a", 0, 0, 0], ["Sr", "2c", 0, 0.5, 0.25], ["F", "8g", 0.0217, 0.8359, 0.7089], ["F", "8g", 0.0435, 0.7674, 0.2894], ["F", "8g", 0.0939, 0.4021, 0.5458], ["F", "8g", 0.1557, 0.233, 0.014]], "relaxed_in": "r²SCAN", "starting_structure": "a guess, made by putting other elements into another crystal's structure, and relaxing or resizing it with learned potentials"}, "values": {"mean_charges_e": {"Ag": 1.53, "Sr": 1.77, "F": -0.61}, "mean_basin_volumes_Å3": {"Ag": 14.6, "Sr": 16.6, "F": 14.0}}, "ground_state": {"method": "r²SCAN", "program": "our DFT code", "energy_above_hull_meV_per_atom": 0, "magnetic_order": "none"}, "run_times": {"this_property": ["Our DFT code, r²SCAN single point with Bader charges (22 atoms, 160 k-points): 19 s on 16 vCPUs (AMD EPYC)."]}}